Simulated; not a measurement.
{"formula": "Sr4P2O", "space_group": "I4/mmm", "property": "orbital make-up of the electronic states", "method": {"name": "r²SCAN+rVV10, with Löwdin's projections of the states", "program": "our DFT code", "known_error": "In our tests on 61 crystals, our DFT code and VASP agreed within 0.05 eV on a centre and 1 point on a share nine times in ten, but another choice of orbitals often changes a share by 10 to 60% of itself, and typically moves a centre by 0.1 eV, or by 0.3 for an early metal's d and 0.7 for a metal's p."}, "notes": ["Our DFT code projects the states on free atoms' orbitals, made orthogonal by Löwdin's method, and our own script averages over energy, so counts and shares are approximate.", "A shell's centre is the mean energy of the middle 80% of its filled states, over all its element's atoms, and its marks are the means around their 10% and 90% points. Its count includes its share of the bonds, so a formally empty shell has one too.", "What a shell has below the lowest energy that is counted, as in the 2s bands of N, O and F, is left out, so its count can be short.", "Energies are from the valence-band top, and states are counted down to −12 eV. A shell may have gaps between its marks, so its centre is a mean and needn't be a level. Weight in a distant band can pull a mark far out, and the centre too.", "The shares of the highest filled and the lowest empty state are means over any states that are degenerate with them. Those within 0.3 eV can differ, since a flatter band nearby can outweigh that state.", "The rest of the states lies in shells that aren't named, such as most elements' outer s, or in no orbital, as between the atoms. Most metals' empty p shells aren't projected on, so their neighbours' counts and shares take in part of that weight.", "The empty d shell of Sr is projected on for the shares, and not for the counts.", "The d shell of Sr is wide enough to take in part of the neighbours' states, so its weight in the filled states can be too high.", "The remaining notes are on the crystal's structure and ground state.", "The gap in r²SCAN+rVV10 is typically 20 to 30% too narrow, by our tests."], "values": {"filled_shells": {"P 3p": {"electrons_per_atom": 4.9, "centre_eV": -0.94, "lower_mark_eV": -1.7, "upper_mark_eV": -0.4}, "O 2p": {"electrons_per_atom": 5.4, "centre_eV": -3.08, "lower_mark_eV": -3.7, "upper_mark_eV": -2.1}}, "shares_within_0.3_eV_of_the_valence_band_top_percent": {"P 3p": 82, "Sr 4d": 12, "O 2p": 2, "the rest": 4}, "shares_within_0.3_eV_of_the_conduction_band_bottom_percent": {"Sr 4d": 91, "P 3p": 4, "the rest": 5}, "shares_of_the_highest_filled_state_percent": {"P 3p": 82, "Sr 4d": 10, "O 2p": 4, "the rest": 4}, "shares_of_the_lowest_empty_state_percent": {"Sr 4d": 95, "the rest": 5}}, "structure": {"cell": {"a": 4.785, "c": 15.935}, "sites": [["Sr", "4c", 0, 0.5, 0], ["Sr", "4e", 0, 0, 0.1748], ["P", "4e", 0, 0, 0.3647], ["O", "2a", 0, 0, 0]], "relaxed_in": "r²SCAN+rVV10", "starting_structure": "a guess, made by putting other elements into a known structure and scaling its cell"}, "ground_state": {"method": "r²SCAN+rVV10", "program": "our DFT code", "energy_above_hull_meV_per_atom": 0, "magnetic_order": "none"}, "notes_on_the_results": {"notes": ["The remaining notes are on the crystal's structure and ground state.", "The crystal's relaxation began in space group I4mm with 7 atoms in the primitive cell, and ended within 0.03 Å of the higher symmetry of space group I4/mmm."]}, "run_times": {"this_property": ["Our DFT code, r²SCAN+rVV10 single point with density of states, 2 runs (7 atoms, 6×6×6 k-mesh, 12×12×12 k-mesh for the density of states): 14 to 16 s each on 16 vCPUs.", "Of these, the runs added for the analysis of the shells (methods run: r²SCAN+rVV10) used 3.7 vCPU-minutes.", "Of these, the runs added for the analysis of the band edges (methods run: r²SCAN+rVV10) used 4.3 vCPU-minutes.", "A calculation may also rest on runs that weren't added for it."]}}